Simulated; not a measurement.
{"series": "Adsorption of the hydrides of C, N, O and F on Si(111), with one H on each top Si atom, beyond DFT", "what_changes": "the element", "about": "These values are gathered from the members' own records, and the series may have further members that aren't given here. A pair of members is compared in the methods that have both. The methods disagree on it if two put it in opposite orders, each by more than any stated margin, and it's otherwise too close to tell if one is within that margin. Signs are counted likewise. A percentage is null where the mean size is within the margin. Agreement between methods doesn't show that they're right.", "quantities": [{"quantity": "adsorption energy, in eV", "methods_and_checks": ["Plane-wave PAW DFT, with one adsorbate in a periodic slab's cell. A learned potential proposed the poses, r²SCAN+rVV10 relaxed the best, and the other functionals took its lowest structure, which they relaxed again on metals and left as it was elsewhere, so another form may be lower in them. Each value is for the lowest structure found in which the adsorbate stays whole, counted from the clean slab and the free adsorbate, and is negative for binding. A member that reacted in every start, or in effect in its lowest structure, is missing. Reactions weren't searched for and no barrier was calculated, so a member with no remark on a lower product may be only metastable too. Members can also differ in their cell, as each one's coverage shows, and unlike surfaces in their slab's thickness and in how fully they're ended. The methods beyond DFT are single points on r²SCAN+rVV10's structures. The RPA takes the whole slab and PBEsol's orbitals, and rSE adds renormalised single excitations. A CCSD(T)-corrected value is RPA+rSE's on the slab, or failing that r²SCAN+rVV10's, plus CCSD(T)'s difference from it on a capped cluster."], "members": [{"member": "CH4", "note": "0.9 per nm²; no bond to the surface; in r²SCAN+rVV10 its class is unchecked against measurements; in CCSD(T) its class is unchecked against measurements", "CCSD(T)-corrected": -0.08, "RPA+rSE": -0.08, "RPA": -0.06, "r²SCAN+rVV10": -0.08, "rev-vdW-DF2": -0.09, "RPBE-D3": -0.1, "HSE06-D3": -0.12, "ωB97M-V": -0.11}, {"member": "NH3", "note": "0.9 per nm²; no bond to the surface; in r²SCAN+rVV10 its class is unchecked against measurements; in CCSD(T) its class is unchecked against measurements", "CCSD(T)-corrected": -0.12, "RPA+rSE": -0.14, "RPA": -0.06, "r²SCAN+rVV10": -0.13, "rev-vdW-DF2": -0.12, "RPBE-D3": -0.1, "HSE06-D3": -0.13, "ωB97M-V": -0.17}, {"member": "H2O", "note": "0.9 per nm²; no bond to the surface; in r²SCAN+rVV10 its class is unchecked against measurements; in CCSD(T) its class is unchecked against measurements", "CCSD(T)-corrected": -0.09, "RPA+rSE": -0.11, "RPA": -0.05, "r²SCAN+rVV10": -0.11, "rev-vdW-DF2": -0.11, "RPBE-D3": -0.1, "HSE06-D3": -0.12, "ωB97M-V": -0.11}, {"member": "HF", "note": "0.9 per nm²; no bond to the surface; in r²SCAN+rVV10 its class is unchecked against measurements; in CCSD(T) its class is unchecked against measurements", "CCSD(T)-corrected": -0.08, "RPA+rSE": -0.12, "RPA": -0.04, "r²SCAN+rVV10": -0.14, "rev-vdW-DF2": -0.13, "RPBE-D3": -0.11, "HSE06-D3": -0.13, "ωB97M-V": -0.11}], "agreement": {"margin": 0.05, "all methods": {"on_each_member's_sign": {"agree": 2, "disagree": 0, "too_close_to_tell": 2}, "on_each_pair's_order": {"agree": 0, "disagree": 0, "too_close_to_tell": 6}}, "RPA+rSE against CCSD(T)-corrected": {"on_each_member's_sign": {"agree": 4, "disagree": 0}, "on_each_pair's_order": {"agree": 0, "disagree": 0, "too_close_to_tell": 6}, "mean_difference": -0.02, "mean_absolute_difference_as_percent_of_the_mean_size": 21.6, "mean_absolute_difference_in_changes_between_members_as_percent_of_their_mean_size": null}, "RPA against CCSD(T)-corrected": {"on_each_member's_sign": {"agree": 2, "disagree": 0, "too_close_to_tell": 2}, "on_each_pair's_order": {"agree": 0, "disagree": 0, "too_close_to_tell": 6}, "mean_difference": 0.04, "mean_absolute_difference_as_percent_of_the_mean_size": 43.2, "mean_absolute_difference_in_changes_between_members_as_percent_of_their_mean_size": null}, "r²SCAN+rVV10 against CCSD(T)-corrected": {"on_each_member's_sign": {"agree": 4, "disagree": 0}, "on_each_pair's_order": {"agree": 0, "disagree": 0, "too_close_to_tell": 6}, "mean_difference": -0.0225, "mean_absolute_difference_as_percent_of_the_mean_size": 24.3, "mean_absolute_difference_in_changes_between_members_as_percent_of_their_mean_size": null}, "rev-vdW-DF2 against CCSD(T)-corrected": {"on_each_member's_sign": {"agree": 4, "disagree": 0}, "on_each_pair's_order": {"agree": 0, "disagree": 0, "too_close_to_tell": 6}, "mean_difference": -0.02, "mean_absolute_difference_as_percent_of_the_mean_size": 21.6, "mean_absolute_difference_in_changes_between_members_as_percent_of_their_mean_size": null}, "RPBE-D3 against CCSD(T)-corrected": {"on_each_member's_sign": {"agree": 4, "disagree": 0}, "on_each_pair's_order": {"agree": 0, "disagree": 0, "too_close_to_tell": 6}, "mean_difference": -0.01, "mean_absolute_difference_as_percent_of_the_mean_size": 21.6, "mean_absolute_difference_in_changes_between_members_as_percent_of_their_mean_size": null}, "HSE06-D3 against CCSD(T)-corrected": {"on_each_member's_sign": {"agree": 4, "disagree": 0}, "on_each_pair's_order": {"agree": 0, "disagree": 0, "too_close_to_tell": 6}, "mean_difference": -0.0325, "mean_absolute_difference_as_percent_of_the_mean_size": 35.1, "mean_absolute_difference_in_changes_between_members_as_percent_of_their_mean_size": null}, "ωB97M-V against CCSD(T)-corrected": {"on_each_member's_sign": {"agree": 4, "disagree": 0}, "on_each_pair's_order": {"agree": 0, "disagree": 0, "too_close_to_tell": 6}, "mean_difference": -0.0325, "mean_absolute_difference_as_percent_of_the_mean_size": 35.1, "mean_absolute_difference_in_changes_between_members_as_percent_of_their_mean_size": null}}}]}